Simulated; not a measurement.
{"formula": "Ba2EuWO6", "space_group": "R-3", "property": "magnetic ground state among collinear orders", "method": {"name": "r²SCAN", "program": "dft", "known_error": "On compounds whose moments are Eu's in our tests, it told rightly whether a magnet has a net moment or is an antiferromagnet in 40 of 65, gave a net moment to 25 of the 51 antiferromagnets, and gave moments to all 6 that have no magnetic order. Its competing phases and elements may have used any of our builds. Put on one zero, their energies agreed within 0.13 meV per atom in nine of ten, but about one magnetic run in fifty ended in another state."}, "notes": ["The moments are spins alone, and a site's is that within a sphere whose radius is about 0.4 of its atom's shortest bond.", "The values with spin–orbit coupling rest on a further run, with no atom moved and the spins started along c. All the others leave it out.", "The polarisation is averaged over about 0.1 eV.", "r²SCAN can make the volume of a compound of divalent Eu 5% too small.", "r²SCAN can choose the wrong magnetic order in a metal."], "caution": "Some of these results are doubtful; see the notes after them.", "structure": {"cell": {"a": 6.066, "c": 14.643}, "sites": [["Ba", "6c", 0, 0, 0.2512], ["Eu", "3a", 0, 0, 0], ["W", "3b", 0, 0, 0.5], ["O", "18f", 0.0362, 0.4698, 0.2429]], "relaxed_in": "r²SCAN", "starting_structure": "a guess, made by putting other elements into another crystal's structure, and relaxing or resizing it with learned potentials"}, "values": {"magnetic_order": "ferromagnetic", "kind_of_order_is_decided_in_this_method": true, "net_moment_μB_per_formula_unit": 7.0, "magnetisation_T": 0.52, "site_moments_μB": {"Eu": 6.44, "W": 0.14}, "spin_polarisation_at_fermi_level_percent": 100, "whole_band_gap_of_the_insulating_spin_eV": 3.61, "with_spin_orbit": {"sizes_of_spin_moments_μB": {"Eu": 6.4}, "net_spin_moment_μB_per_formula_unit": 6.96}, "without_it_on_the_same_k_points": {"sizes_of_spin_moments_μB": {"Eu": 6.44}, "net_spin_moment_μB_per_formula_unit": 7.0}, "list_of_orders": [{"order": "parallel spins", "energy_meV_per_magnetic_atom": 0}, {"order": "spins opposed in half of the Eu–Eu pairs at 6.01 Å", "energy_meV_per_magnetic_atom": 11.0}, {"order": "spins opposed in 2/3 of the Eu–Eu pairs at 6.01 Å", "energy_meV_per_magnetic_atom": 13.8}, {"order": "spins opposed in all of the Eu–Eu pairs at 6.01 Å", "energy_meV_per_magnetic_atom": 18.1}]}, "ground_state": {"method": "r²SCAN", "program": "dft", "energy_above_hull_meV_per_atom": 0}, "notes_on_the_results": {"notes": ["By their coarse meshes of k-points, the list's energies can be several meV off.", "This is the lowest state found from seven collinear starts. The list's distances and energies, per Eu, are from rougher runs with fewer k-points, on the structure relaxed from parallel spins. With the full k-points, and relaxed only where that promised a gain, the best other state of short period (spins opposed in 2/3 of the pairs at 6.01 Å) lies 13.5 meV per Eu higher. An order that turns over less often, as with two layers up and two down, or unevenly, as with one spin in four, lies closer to parallel spins, at +10.5 meV per Eu with the full k-points, but isn't counted as the best other state. The list leaves out further states, from +19.1 up.", "It is a half-metal, with its gap in the minority spin. r²SCAN puts europium's filled 4f states too high, which often closes a gap, and then makes its magnetic order and spin polarisation unreliable. In that functional the crystal's electrons nearly fill whole bands, so the real one may well be a semiconductor.", "Spin–orbit coupling takes the ground state's density of states at the Fermi level from 0.20 to 0.10 per eV per atom."]}}